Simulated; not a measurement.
{"series": "Interstitial Cl at the ⟨100⟩ edge dislocation in bcc elements", "what_changes": "the host", "about": "These values are gathered from the members' own records, and the series may have further members that aren't given here. A pair of members is compared in the methods that have both. The methods disagree on it if two put it in opposite orders, each by more than any stated margin, and it's otherwise too close to tell if one is within that margin. Signs are counted likewise. A percentage is null where the mean size is within the margin. Agreement between methods doesn't show that they're right.", "quantities": [{"quantity": "the binding energy at the best place found, in eV (positive for attraction)", "methods_and_checks": ["Plane-wave PAW DFT, on periodic arrays of dislocations 1 to 4 nm apart. PBEsol relaxed the structures, or RPBE those of Fe, Co and Ni, and the other methods are single points. This kind of calculation narrowly missed its check against measurements. r²SCAN gave 9 of 13 bindings within a factor of 1.5 (median error 18%), while H in Al, N in Fe, O in Ta and Ag in Al were 36 to 70% too weak. Differences between like cases had 13 of 16 signs right, but a median error of 53%, where 50% was allowed. That covers only the hosts Al, Fe, Ni, Cu, Ag, Ta and W."], "members": [{"member": "Mo", "PBEsol": 6.43, "r²SCAN": 6.59, "RPBE": 6.12}, {"member": "Ta", "PBEsol": 2.84, "r²SCAN": 2.77, "RPBE": 2.77}, {"member": "W", "PBEsol": 7.83, "r²SCAN": 8.04, "RPBE": 7.53}], "agreement": {"margin": 0.03, "all methods": {"on_each_member's_sign": {"agree": 3, "disagree": 0}, "on_each_pair's_order": {"agree": 3, "disagree": 0}}, "r²SCAN against PBEsol": {"on_each_member's_sign": {"agree": 3, "disagree": 0}, "on_each_pair's_order": {"agree": 3, "disagree": 0}, "mean_difference": 0.1, "mean_absolute_difference_as_percent_of_the_mean_size": 2.6, "mean_absolute_difference_in_changes_between_members_as_percent_of_their_mean_size": 5.6}, "RPBE against PBEsol": {"on_each_member's_sign": {"agree": 3, "disagree": 0}, "on_each_pair's_order": {"agree": 3, "disagree": 0}, "mean_difference": -0.227, "mean_absolute_difference_as_percent_of_the_mean_size": 4.0, "mean_absolute_difference_in_changes_between_members_as_percent_of_their_mean_size": 4.8}}}]}